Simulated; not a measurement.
{"formula": "Cs2PoI4", "space_group": "I4/mmm", "property": "band gap", "method": {"name": "HSE06, without phonons or spin–orbit coupling, but for the values that name the coupling", "program": "dft", "known_error": "In our tests on 150 semiconductors to which it gave 1 to 4 eV, HSE06 missed the measured gap by 0.3 eV on average, and was up to about 1 eV too narrow in ionic ones."}, "notes": ["HSE06's band edges were sought on its k-mesh, at points where the ground state's bands lie at or near their edges, and where its own levels pointed to a narrower gap. So a place that symmetry doesn't fix is usually taken from those bands, and is only rough.", "The change that spin–orbit coupling makes to the gap is from HSE06 made self-consistent with it.", "In our tests on 16 gaps under 4 eV, HSE06 with the coupling was 0.2 eV narrower than measured on average, and it can be 1 eV narrower in an ionic crystal.", "Coordinates of k are in the reciprocal axes of the conventional cell.", "The remaining notes are on the crystal's structure and ground state.", "Rough estimates, from structures that learned potentials relaxed, put some other structures of this formula higher, and DFT didn't calculate them.", "Nearly all the compounds of Po from which the hull is built are copies of like elements' compounds, so a missing competing phase is likelier than usual."], "structure": {"cell": {"a": 8.546, "c": 9.787}, "sites": [["Cs", "4d", 0, 0.5, 0.25], ["Po", "2a", 0, 0, 0], ["I", "8h", 0.2524, 0.2524, 0]], "relaxed_in": "r²SCAN+rVV10", "starting_structure": "a guess, made by putting other elements into another crystal's structure, with its cell estimated from like compounds, by learned potentials and a fit to DFT's volumes"}, "values": {"band_gap_eV": 2.28, "gap_type": "indirect", "valence_top_at": "zone-boundary point k = (0.5, 0.5, 0.5)", "conduction_bottom_at": "near k = (0.51, 0, 0)", "least_direct_gap_eV": 2.37, "least_direct_gap_at": "near k = (0.54, 0, 0)", "band_gap_with_spin_orbit_eV": 2.45, "least_direct_gap_with_spin_orbit_eV": 2.52}, "ground_state": {"method": "r²SCAN+rVV10", "program": "dft", "energy_above_hull_meV_per_atom": 47, "band_gap_eV": 1.72, "band_gap_with_spin_orbit_eV": 1.86, "magnetic_order": "none"}, "run_times": {"this_property": ["HSE06 single point with band energies, 2 runs (7 atoms): 22 s (16 k-points, bands at 2 k-points) and 37 s (3×3×3 k-mesh, bands at 6 k-points) on 16 vCPUs (Intel Xeon).", "HSE06+SOC single point with band energies (7 atoms, 16 k-points, bands at 2 k-points): 3.8 min on 16 vCPUs (Intel Xeon).", "Together these used 76 vCPU-minutes."]}}